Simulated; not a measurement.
{"material": "I4/mcm Zr₂Si(211) on P6₃cm YInO₃(11-20)", "family": "metals on semiconductors and insulators", "design": {"substrate": "YInO3", "film": "Zr2Si", "fit": 1}, "method": "One abrupt interface between two stoichiometric slabs in vacuum, at 0 K, with the film strained to the substrate. Indices are on the axes of each space group's standard setting. Each crystal was relaxed beforehand in r²SCAN+rVV10 in VASP. The learned potential PET-MAD ranked its faces and endings, and with D3 chose the arrangement, and but for magnetic metals and some other magnets set the film's thinning and inner displacements and each slab's far face, which DFT holds as they are. r²SCAN+rVV10 in our DFT code (PAW, 480 eV, dipole correction) relaxed up to 6 Å on each side of the interface, and the same atoms of each slab alone, for up to three pairs of endings. The values are those of the pair with the highest work of separation less the cost of its two cuts, which is the potential's less what the bare slabs gain in DFT. Band edges are those of the unstrained bulk crystals in HSE06, plus any spin–orbit shift from r²SCAN in VASP, lined up by the atoms' potentials in each slab's middle, and followed to the interface along any field there.", "check_against_measurements": {"summary": "The barriers were compared with published measurements on 249 pairs, whatever face was measured and with a pair's two barriers related by its measured gap, and were 0.45 eV off for electrons and 0.53 for holes (root mean square), with the largest misses on wide gaps. Their differences between two substrates under one metal beat predicting none, though for electrons only narrowly without the gaps of over 5 eV, but those between two metals on one substrate didn't: they were 0.44 eV off against 0.38, though 70% of those measured at 0.2 eV or more had the right sign. The works were compared with those of 62 pairs, mostly from liquid drops on ceramics or glass and then raised by 28% (the median by which the solid metals' calculated surface energies exceed their liquids' measured surface tensions), and were 0.76 J/m² too high on average, most of all on nitrides, SiC and diamond, and their differences were worse than predicting none (1.04 against 0.54 J/m²). The dipole is unchecked. Where two metals' barriers were calculated to differ by 0.65 eV or more, the measured difference was typically a third of that, so a ranking of metals is the calculation's, and may not hold in real contacts. The 25 electron barriers that were calculated at 0.6 eV or less, with 1.5 eV or more for holes, were 0.5 eV too low on average. About a fifth of the library was added after this comparison: most of its magnets, ordered alloys and semimetals, every crystal of over 24 atoms, and those with Pr, Nd or a noble gas. Eleven electron barriers with those metals, seven of them Cr's, were then 0.77 eV off, or 0.43 without Cr on BN, which was 2.2 eV too low. Three more were stopped unfinished.", "properties": {"electron barrier": {"bar": "missed, with an error in a change of substrate of 0.63 eV, against a bar of 0.40 and 1.31 for predicting no change", "least_change_taken_as_resolved": "0.65 eV"}, "hole barrier": {"bar": "missed, with an error in a change of substrate of 0.80 eV, against a bar of 0.40 and 1.71 for predicting no change", "least_change_taken_as_resolved": "0.8 eV"}}, "failed": {"a barrier's change between two metals on one substrate": "an error of 0.44 eV, against a bar of 0.40 and 0.38 for predicting no change", "work of separation": "an error in a change of 1.04 J/m², against a bar of 0.45 and 0.54 for predicting no change"}}, "known_limit": "Against measurements of liquid metals on crystals with a gap, this method's works of separation did worse than predicting no change. They are those of ideal, clean faces, and can be many times the measured ones, above all on diamond, SiC and nitrides.", "warnings": ["Only those faces of YInO₃ that have small cells were tried, so it may have one of lower energy.", "Nothing tests how far the two crystals would react in time, or whether this interface could be grown. Other faces, endings or oxygen contents can give very different values."], "caution": "Some of these results are doubtful; see the notes after them.", "substrate": {"formula": "YInO3", "space_group": "P6_3cm", "lattice_lengths_A": [6.275, 6.275, 12.263], "face": "(11-20)", "cells_in_the_ending": 1, "outer_planes_before_relaxing": "In₃O₅, O at 0.4 Å, Y₆O₆ at 1.2 Å, In₃O₅ at 2.2 Å", "on_the_relaxed_bare_face": "each element's outermost atom lies at a depth of 0.0 Å for O, 0.2 Å for In and 1.2 Å for Y", "hse06_gap_eV": 3.57, "r2scan_rvv10_gap_without_spin_orbit_coupling_eV": 2.59, "spin_orbit_coupling_included": true, "bare_ionisation_energy_eV": 6.85, "bare_electron_affinity_eV": 3.27}, "film": {"formula": "Zr2Si", "space_group": "I4/mcm", "lattice_lengths_A": [6.619, 6.619, 5.284], "face": "(211)", "cells_in_the_ending": 1, "outer_planes_before_relaxing": "ZrSi, Zr₂ at 0.6 Å, ZrSi at 1.2 Å, ZrSi at 2.7 Å", "on_the_relaxed_bare_face": "each element's outermost atom lies at a depth of 0.0 Å for Si and 0.3 Å for Zr", "note": "The lattice lengths are the unstrained crystal's, and the bare levels the strained film's.", "bare_work_function_eV": 4.06}, "fit": "3 cells of Zr₂Si(211) on 1 of YInO₃(11-20), with [1-31] along [1-100], in 133.3 Å² and 270 atoms; the film is strained by +2.1% and −2.9% in the plane and +0.2% along its normal", "values": {"electron_barrier_eV": 0.16, "hole_barrier_eV": 3.41, "work_of_separation_J_per_m2": 2.34, "shortest_distance_across_A": 2.05, "interface_dipole_eV": 0.62}, "standard_errors": {"electron_barrier_eV": 0.2, "hole_barrier_eV": 0.2, "interface_dipole_eV": 0.2}, "definitions": {"electron_barrier_eV": "The substrate's conduction edge less the Fermi level.", "hole_barrier_eV": "The Fermi level less the substrate's valence edge.", "work_of_separation_J_per_m2": "The energy to part the interface into two relaxed slabs, with the film still strained.", "shortest_distance_across_A": "The shortest distance between an atom of the substrate and one of the film.", "interface_dipole_eV": "How far joining raises the film's levels against the substrate's, from where a common vacuum level puts them.", "standard_errors": "Rough allowances for tied endings, a field in a slab, charge in r²SCAN's bands or a semimetal's gap on the k-mesh. They aren't statistical, and leave out the method's own error."}, "search": ["the learned potential PET-MAD, with D3's dispersion, relaxed 32 placings, and has a work of separation of 2.39 J/m² for this one", "YInO₃ ends, before relaxing and in one cell of its face, in In₃O₅, O at 0.4 Å, Y₆O₆ at 1.2 Å, In₃O₅ at 2.2 Å", "Zr₂Si ends, before relaxing and in one cell of its face, in ZrSi, Zr₂ at 0.6 Å, ZrSi at 1.2 Å, ZrSi at 2.7 Å"], "other_endings": [], "bonding": "shortest distance across 2.05 Å (Zr–O, the film's atom first); contacts within 1.17 times their covalent radii and 0.7 Å of both atoms' shortest: Zr–O 9.0 per nm² at 2.05–2.25 Å, Si–In 1.5 per nm² at 2.81–2.84 Å, Zr–In 1.5 per nm² at 2.82–3.19 Å, Si–Y 1.5 per nm² at 3.09–3.15 Å, Zr–Y 0.8 per nm² at 4.16 Å", "structure": {"cell_A": [[10.869, 0.0, 0.0], [0.0, 12.263, 0.0], [0.0, 0.0, 44.8]], "symbols": "O O O In In In O O O Y Y Y Y Y Y O O O O O O O O O In In In O O O O O O In In In O O O Y Y Y Y Y Y O O O O O O O O O In In In O O O O O O In In In O O O Y Y Y Y Y Y O O O O O O O O O In In In O O O O O O In In In O O O Y Y Y Y Y Y O O O O O O O O O In In In O O O O O O In In In O O O Y Y Y Y Y Y O O O O O O O O O In In In O O O O O O In In In O O O Y Y Y Y Y Y O O O O O O O O O In In In O O O Si Zr Zr Zr Zr Si Si Zr Zr Zr Zr Si Si Zr Zr Zr Zr Si Si Zr Zr Zr Zr Si Si Zr Zr Zr Zr Si Si Zr Zr Zr Zr Si Si Zr Zr Zr Zr Si Si Zr Zr Zr Zr Si Si Zr Zr Zr Zr Si Si Zr Zr Zr Zr Si Si Zr Zr Zr Zr Si Si Zr Zr Zr Zr Si Si Zr Zr Zr Zr Si Si Zr Zr Zr Zr Si Si Zr Zr Zr Zr Si", "substrate_atoms": 180, "positions_from_the_learned_potential_A": [[0.0, 7.45, 6.86], [7.38, 11.36, 7.01], [3.5, 11.36, 7.0], [0.0, 9.47, 7.12], [7.25, 9.35, 7.12], [3.63, 9.35, 7.12], [7.14, 7.33, 7.04], [3.74, 7.34, 7.04], [0.0, 11.48, 7.15], [5.44, 12.05, 8.17], [5.44, 6.12, 8.09], [1.85, 0.36, 8.12], [9.1, 6.65, 8.12], [9.02, 0.36, 8.12], [1.78, 6.65, 8.12], [5.44, 3.82, 8.07], [5.44, 9.69, 8.17], [1.82, 2.72, 8.04], [9.07, 9.06, 8.17], [9.05, 2.72, 8.04], [1.81, 9.06, 8.17], [0.0, 5.35, 8.84], [3.85, 1.12, 8.99], [7.02, 1.12, 8.99], [3.62, 3.26, 8.94], [7.25, 3.26, 8.94], [0.0, 3.21, 8.93], [3.39, 5.39, 9.12], [7.48, 5.39, 9.12], [0.0, 1.06, 9.26], [5.44, 7.25, 9.98], [2.0, 11.48, 10.06], [8.87, 11.48, 10.06], [5.44, 9.35, 10.23], [1.82, 9.41, 10.22], [9.05, 9.41, 10.22], [1.63, 7.3, 10.25], [9.24, 7.3, 10.25], [5.44, 11.43, 10.35], [0.0, 12.23, 11.18], [0.0, 6.01, 11.17], [7.24, 0.44, 11.18], [3.61, 6.46, 11.18], [3.63, 0.44, 11.18], [7.26, 6.46, 11.18], [0.0, 3.62, 11.12], [0.0, 9.81, 11.19], [7.25, 2.94, 11.13], [3.62, 9.0, 11.2], [3.62, 2.94, 11.13], [7.25, 9.0, 11.2], [5.43, 5.33, 12.03], [9.21, 1.15, 12.13], [1.66, 1.15, 12.13], [9.06, 3.25, 12.22], [1.81, 3.25, 12.22], [5.43, 3.25, 12.22], [8.9, 5.33, 12.31], [1.97, 5.33, 12.31], [5.43, 1.15, 12.39], [0.0, 7.28, 13.09], [7.4, 11.46, 13.17], [3.46, 11.46, 13.17], [0.0, 9.38, 13.26], [7.25, 9.38, 13.26], [3.62, 9.38, 13.26], [7.1, 7.28, 13.35], [3.77, 7.28, 13.35], [0.0, 11.46, 13.45], [5.43, 12.2, 14.31], [5.43, 6.07, 14.31], [1.81, 0.37, 14.31], [9.06, 6.51, 14.31], [9.06, 0.37, 14.31], [1.81, 6.51, 14.31], [5.43, 3.65, 14.31], [5.43, 9.78, 14.31], [1.81, 2.91, 14.31], [9.06, 9.04, 14.31], [9.06, 2.91, 14.31], [1.81, 9.04, 14.31], [0.0, 5.33, 15.17], [3.77, 1.15, 15.27], [7.1, 1.15, 15.27], [3.62, 3.25, 15.36], [7.25, 3.25, 15.36], [0.0, 3.25, 15.36], [3.46, 5.33, 15.45], [7.4, 5.33, 15.45], [0.0, 1.15, 15.53], [5.43, 7.28, 16.23], [1.97, 11.46, 16.31], [8.9, 11.46, 16.31], [5.43, 9.38, 16.4], [1.81, 9.38, 16.4], [9.06, 9.38, 16.4], [1.66, 7.28, 16.49], [9.21, 7.28, 16.49], [5.43, 11.46, 16.59], [0.0, 12.2, 17.45], [0.0, 6.07, 17.45], [7.25, 0.37, 17.45], [3.62, 6.51, 17.45], [3.62, 0.37, 17.45], [7.25, 6.51, 17.45], [0.0, 3.65, 17.45], [0.0, 9.78, 17.45], [7.25, 2.91, 17.45], [3.62, 9.04, 17.45], [3.62, 2.91, 17.45], [7.25, 9.04, 17.45], [5.43, 5.33, 18.31], [9.21, 1.15, 18.41], [1.66, 1.15, 18.41], [9.06, 3.25, 18.49], [1.81, 3.25, 18.49], [5.43, 3.25, 18.49], [8.9, 5.33, 18.59], [1.97, 5.33, 18.59], [5.43, 1.15, 18.67], [0.0, 7.28, 19.37], [7.4, 11.46, 19.45], [3.46, 11.46, 19.45], [0.0, 9.38, 19.54], [7.25, 9.38, 19.54], [3.62, 9.38, 19.54], [7.11, 7.29, 19.66], [3.79, 7.3, 19.64], [10.86, 11.45, 19.73], [5.42, 12.21, 20.53], [5.43, 6.07, 20.56], [1.79, 0.37, 20.52], [9.07, 6.51, 20.57], [9.07, 0.37, 20.52], [1.81, 6.51, 20.51], [5.45, 3.62, 20.59], [5.44, 9.82, 20.65], [1.85, 2.91, 20.59], [9.07, 9.02, 20.7], [9.07, 2.91, 20.58], [1.81, 9.09, 20.61], [0.02, 5.35, 21.4], [3.69, 1.07, 21.54], [7.1, 1.13, 21.49], [3.67, 3.24, 21.66], [7.27, 3.27, 21.6], [0.02, 3.23, 21.6], [3.48, 5.36, 21.75], [7.4, 5.36, 21.81], [0.0, 1.11, 21.81], [5.42, 7.32, 22.45], [1.91, 11.38, 22.72], [8.93, 11.45, 22.55], [5.44, 9.47, 22.76], [1.87, 9.34, 22.73], [9.03, 9.35, 22.84], [1.56, 7.29, 22.69], [9.23, 7.2, 22.96], [5.44, 11.6, 23.04], [0.0, 12.14, 23.66], [0.06, 5.99, 23.61], [7.36, 0.39, 23.55], [3.55, 6.63, 23.63], [3.58, 0.42, 23.66], [7.11, 6.71, 23.65], [10.56, 3.76, 23.56], [10.23, 9.9, 24.56], [7.38, 2.74, 23.6], [3.65, 8.92, 23.64], [4.26, 2.61, 23.61], [7.19, 9.05, 23.79], [5.32, 5.5, 24.53], [9.29, 0.9, 24.76], [1.57, 1.34, 24.48], [9.13, 3.15, 24.87], [2.27, 3.5, 24.42], [5.79, 3.3, 24.91], [6.73, 7.27, 25.95], [1.68, 6.56, 25.3], [3.73, 1.15, 26.02], [0.6, 6.2, 37.94], [5.31, 5.89, 37.64], [8.77, 6.67, 37.35], [2.78, 7.97, 37.28], [2.67, 4.67, 36.92], [7.34, 4.27, 36.76], [6.78, 6.48, 35.4], [0.55, 6.11, 35.14], [4.05, 6.91, 34.84], [5.34, 4.12, 34.73], [1.57, 8.98, 34.39], [2.61, 4.55, 34.12], [2.06, 6.71, 32.83], [6.72, 6.36, 32.58], [6.58, 3.07, 32.24], [4.23, 8.44, 32.12], [4.1, 5.15, 31.78], [1.51, 8.89, 31.54], [8.23, 6.99, 30.24], [2.0, 6.64, 29.95], [5.49, 7.43, 29.65], [6.72, 4.66, 29.58], [3.04, 9.51, 29.26], [3.99, 5.04, 28.94], [3.55, 7.31, 27.64], [8.18, 6.92, 27.44], [0.87, 7.69, 26.84], [1.98, 4.98, 26.9], [5.44, 5.67, 26.6], [3.08, 9.55, 26.42], [7.84, 2.11, 37.94], [1.69, 1.8, 37.64], [5.15, 2.58, 37.35], [10.02, 3.88, 37.28], [9.91, 0.58, 36.92], [3.71, 0.19, 36.76], [3.16, 2.4, 35.4], [7.79, 2.03, 35.14], [0.43, 2.82, 34.84], [1.71, 0.03, 34.73], [8.81, 4.89, 34.39], [9.86, 0.46, 34.12], [9.3, 2.62, 32.83], [3.1, 2.28, 32.58], [2.96, 11.24, 32.24], [0.61, 4.36, 32.12], [0.47, 1.06, 31.78], [8.76, 4.8, 31.54], [4.56, 2.88, 30.25], [9.23, 2.53, 30.02], [1.83, 3.31, 29.61], [3.1, 0.51, 29.61], [10.28, 5.39, 29.23], [0.36, 0.93, 28.97], [10.67, 3.13, 27.64], [4.44, 2.71, 27.49], [7.87, 3.61, 27.33], [9.28, 0.76, 26.82], [1.74, 1.45, 26.54], [10.05, 5.32, 26.54], [4.22, 10.28, 37.94], [8.93, 9.98, 37.64], [1.53, 10.76, 37.35], [6.4, 12.06, 37.28], [6.29, 8.76, 36.92], [0.09, 8.36, 36.76], [10.4, 10.57, 35.4], [4.17, 10.2, 35.14], [7.68, 11.0, 34.84], [8.96, 8.21, 34.73], [5.19, 0.8, 34.39], [6.24, 8.64, 34.12], [5.68, 10.8, 32.83], [10.34, 10.45, 32.58], [10.21, 7.16, 32.24], [7.85, 0.27, 32.12], [7.72, 9.24, 31.78], [5.14, 0.72, 31.54], [0.94, 11.05, 30.26], [5.65, 10.69, 30.01], [9.1, 11.46, 29.64], [10.41, 8.71, 29.46], [6.6, 1.27, 29.23], [7.69, 9.13, 28.91], [7.13, 11.25, 27.59], [0.97, 10.93, 27.49], [4.38, 11.8, 27.18], [5.76, 8.91, 26.88], [9.27, 9.81, 26.42], [6.61, 1.13, 26.53]], "relaxed_positions_A": [[0.0, 7.45, 6.86], [7.38, 11.36, 7.01], [3.5, 11.36, 7.0], [0.0, 9.47, 7.12], [7.25, 9.35, 7.12], [3.63, 9.35, 7.12], [7.14, 7.33, 7.04], [3.74, 7.34, 7.04], [0.0, 11.48, 7.15], [5.44, 12.05, 8.17], [5.44, 6.12, 8.09], [1.85, 0.36, 8.12], [9.1, 6.65, 8.12], [9.02, 0.36, 8.12], [1.78, 6.65, 8.12], [5.44, 3.82, 8.07], [5.44, 9.69, 8.17], [1.82, 2.72, 8.04], [9.07, 9.06, 8.17], [9.05, 2.72, 8.04], [1.81, 9.06, 8.17], [0.0, 5.35, 8.84], [3.85, 1.12, 8.99], [7.02, 1.12, 8.99], [3.62, 3.26, 8.94], [7.25, 3.26, 8.94], [0.0, 3.21, 8.93], [3.39, 5.39, 9.12], [7.48, 5.39, 9.12], [0.0, 1.06, 9.26], [5.44, 7.25, 9.98], [2.0, 11.48, 10.06], [8.87, 11.48, 10.06], [5.44, 9.35, 10.23], [1.82, 9.41, 10.22], [9.05, 9.41, 10.22], [1.63, 7.3, 10.25], [9.24, 7.3, 10.25], [5.44, 11.43, 10.35], [0.0, 12.23, 11.18], [0.0, 6.01, 11.17], [7.24, 0.44, 11.18], [3.61, 6.46, 11.18], [3.63, 0.44, 11.18], [7.26, 6.46, 11.18], [0.0, 3.62, 11.12], [0.0, 9.81, 11.19], [7.25, 2.94, 11.13], [3.62, 9.0, 11.2], [3.62, 2.94, 11.13], [7.25, 9.0, 11.2], [5.43, 5.33, 12.03], [9.21, 1.15, 12.13], [1.66, 1.15, 12.13], [9.06, 3.25, 12.22], [1.81, 3.25, 12.22], [5.43, 3.25, 12.22], [8.9, 5.33, 12.31], [1.97, 5.33, 12.31], [5.43, 1.15, 12.39], [0.0, 7.28, 13.09], [7.4, 11.46, 13.17], [3.46, 11.46, 13.17], [0.0, 9.38, 13.26], [7.25, 9.38, 13.26], [3.62, 9.38, 13.26], [7.1, 7.28, 13.35], [3.77, 7.28, 13.35], [0.0, 11.46, 13.45], [5.43, 12.2, 14.31], [5.43, 6.07, 14.31], [1.81, 0.37, 14.31], [9.06, 6.51, 14.31], [9.06, 0.37, 14.31], [1.81, 6.51, 14.31], [5.43, 3.65, 14.31], [5.43, 9.78, 14.31], [1.81, 2.91, 14.31], [9.06, 9.04, 14.31], [9.06, 2.91, 14.31], [1.81, 9.04, 14.31], [0.0, 5.33, 15.17], [3.77, 1.15, 15.27], [7.1, 1.15, 15.27], [3.62, 3.25, 15.36], [7.25, 3.25, 15.36], [0.0, 3.25, 15.36], [3.46, 5.33, 15.45], [7.4, 5.33, 15.45], [0.0, 1.15, 15.53], [5.43, 7.28, 16.23], [1.97, 11.46, 16.31], [8.9, 11.46, 16.31], [5.43, 9.38, 16.4], [1.81, 9.38, 16.4], [9.06, 9.38, 16.4], [1.66, 7.28, 16.49], [9.21, 7.28, 16.49], [5.43, 11.46, 16.59], [0.0, 12.2, 17.45], [0.0, 6.07, 17.45], [7.25, 0.37, 17.45], [3.62, 6.51, 17.45], [3.62, 0.37, 17.45], [7.25, 6.51, 17.45], [0.0, 3.65, 17.45], [0.0, 9.78, 17.45], [7.25, 2.91, 17.45], [3.62, 9.04, 17.45], [3.62, 2.91, 17.45], [7.25, 9.04, 17.45], [5.43, 5.33, 18.31], [9.21, 1.15, 18.41], [1.66, 1.15, 18.41], [9.06, 3.25, 18.49], [1.81, 3.25, 18.49], [5.43, 3.25, 18.49], [8.9, 5.33, 18.59], [1.97, 5.33, 18.59], [5.43, 1.15, 18.67], [0.0, 7.28, 19.37], [7.4, 11.46, 19.45], [3.46, 11.46, 19.45], [0.0, 9.38, 19.54], [7.25, 9.38, 19.54], [3.62, 9.38, 19.54], [7.1, 7.29, 19.62], [3.78, 7.3, 19.6], [10.85, 11.45, 19.7], [5.4, 12.22, 20.56], [5.41, 6.05, 20.57], [1.78, 0.39, 20.54], [9.05, 6.51, 20.59], [9.05, 0.38, 20.54], [1.81, 6.51, 20.53], [5.35, 3.64, 20.6], [5.44, 9.83, 20.63], [1.82, 2.91, 20.56], [9.07, 9.01, 20.7], [9.03, 2.93, 20.57], [1.81, 9.06, 20.6], [0.0, 5.36, 21.42], [3.64, 1.05, 21.52], [7.1, 1.15, 21.46], [3.6, 3.25, 21.88], [7.19, 3.27, 21.61], [0.01, 3.24, 21.58], [3.47, 5.45, 21.74], [7.37, 5.37, 21.76], [-0.03, 1.12, 21.81], [5.45, 7.32, 22.43], [1.88, 11.38, 22.65], [8.87, 11.48, 22.55], [5.44, 9.47, 22.75], [1.87, 9.36, 22.73], [8.98, 9.37, 22.83], [1.52, 7.32, 22.68], [9.2, 7.2, 22.91], [5.46, 11.57, 22.98], [-0.01, 12.1, 23.66], [0.04, 6.06, 23.63], [7.3, 0.49, 23.55], [3.57, 6.65, 23.62], [3.63, 0.43, 23.64], [7.11, 6.7, 23.65], [10.76, 3.75, 23.6], [10.28, 9.89, 24.46], [7.62, 2.83, 23.6], [3.65, 8.9, 23.59], [4.91, 2.26, 23.43], [7.18, 9.03, 23.8], [5.32, 5.48, 24.52], [9.32, 0.87, 24.8], [1.58, 1.24, 24.51], [9.28, 3.14, 24.92], [2.04, 3.39, 24.3], [5.91, 3.27, 24.89], [6.75, 7.25, 25.93], [1.79, 6.43, 25.24], [3.8, 1.18, 25.97], [0.65, 6.16, 37.95], [5.37, 5.86, 37.65], [8.83, 6.63, 37.36], [2.83, 7.93, 37.29], [2.72, 4.64, 36.93], [7.39, 4.24, 36.77], [6.84, 6.45, 35.41], [0.6, 6.08, 35.15], [4.11, 6.87, 34.85], [5.39, 4.09, 34.74], [1.62, 8.94, 34.4], [2.67, 4.51, 34.13], [2.11, 6.68, 32.84], [6.78, 6.33, 32.59], [6.64, 3.03, 32.25], [4.29, 8.41, 32.13], [4.15, 5.12, 31.79], [1.57, 8.86, 31.55], [8.28, 6.96, 30.24], [2.06, 6.61, 29.96], [5.54, 7.4, 29.66], [6.78, 4.61, 29.6], [3.08, 9.49, 29.26], [4.06, 5.04, 28.94], [3.6, 7.29, 27.67], [8.22, 6.94, 27.41], [0.94, 7.64, 26.85], [2.05, 4.93, 26.88], [5.5, 5.65, 26.59], [3.13, 9.55, 26.44], [7.9, 2.08, 37.95], [1.74, 1.77, 37.65], [5.21, 2.55, 37.36], [10.08, 3.85, 37.29], [9.97, 0.55, 36.93], [3.77, 0.15, 36.77], [3.21, 2.36, 35.41], [7.85, 1.99, 35.15], [0.49, 2.79, 34.85], [1.77, -0.0, 34.74], [8.87, 4.85, 34.4], [9.91, 0.43, 34.13], [9.36, 2.59, 32.84], [3.15, 2.24, 32.59], [3.02, 11.21, 32.25], [0.66, 4.32, 32.13], [0.53, 1.03, 31.79], [8.81, 4.77, 31.55], [4.62, 2.85, 30.26], [9.28, 2.49, 30.02], [1.9, 3.29, 29.6], [3.17, 0.49, 29.61], [10.32, 5.36, 29.23], [0.44, 0.92, 28.98], [10.74, 3.13, 27.66], [4.52, 2.69, 27.48], [7.92, 3.61, 27.35], [9.36, 0.71, 26.84], [1.83, 1.46, 26.57], [10.12, 5.33, 26.52], [4.27, 10.25, 37.95], [8.99, 9.94, 37.65], [1.58, 10.72, 37.36], [6.45, 12.02, 37.29], [6.34, 8.72, 36.93], [0.15, 8.33, 36.77], [10.46, 10.54, 35.41], [4.22, 10.17, 35.15], [7.73, 10.96, 34.85], [9.02, 8.17, 34.74], [5.25, 0.77, 34.4], [6.29, 8.6, 34.13], [5.73, 10.76, 32.84], [10.4, 10.42, 32.59], [10.26, 7.12, 32.25], [7.91, 0.23, 32.13], [7.77, 9.2, 31.79], [5.19, 0.68, 31.55], [1.0, 11.03, 30.28], [5.7, 10.66, 30.01], [9.17, 11.44, 29.67], [10.47, 8.69, 29.47], [6.66, 1.26, 29.25], [7.75, 9.13, 28.91], [7.21, 11.24, 27.62], [1.04, 10.91, 27.51], [4.45, 11.82, 27.11], [5.83, 8.88, 26.88], [9.38, 9.78, 26.39], [6.7, 1.15, 26.57]], "largest_force_eV_per_A": 0.055}, "notes_on_the_results": {"warnings": ["The Fermi level has reached r²SCAN's own conduction band, whose carriers hold it back, so the barriers are less sure. The edges are read just behind the relaxed atoms.", "The joined cell has rearranged, moving an atom of O in YInO₃ by 3.1 Å, and another search could end elsewhere.", "The crystals have begun to react or mix, and the values include that. These atoms have lost at least half of their shortest bonds to their own crystal, and are bonded to the other: 1 In of YInO₃ (from O to Zr) and 2 O of YInO₃ (from Y to Zr)."]}, "run_times": ["structure search with the learned potential PET-MAD and D3 (270 atoms): 1,376 s on 16 vCPUs (AMD EPYC).", "r²SCAN+rVV10 potentials and edges of a bulk crystal in our DFT code (30 atoms): 14 s on 16 vCPUs (Intel Xeon).", "HSE06 band edges of a bulk crystal in our DFT code (30 atoms): 16 s on 60 vCPUs (AMD EPYC).", "r²SCAN+rVV10 relaxation of a slab in our DFT code, 3 runs (90 to 270 atoms): 68 to 1,056 s each on 16 vCPUs (AMD EPYC, Intel Xeon).", "r²SCAN+rVV10 single point of a slab in our DFT code, 2 runs (180 to 270 atoms): 224 to 597 s each on 60 vCPUs (AMD EPYC, Intel Xeon).", "r²SCAN+rVV10 single point of a slab in our DFT code (90 atoms): 84 s on 16 vCPUs (Intel Xeon)."]}